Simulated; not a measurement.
{"series": "Adsorption of H2S and the thiols, RSH, on amorphous Si₃N₄ with 4.3 NH₂ and 4.3 NH per nm²", "what_changes": "the group R", "about": "These values are gathered from the members' own records, and the series may have further members that aren't given here. A pair of members is compared in the methods that have both. The methods disagree on it if two put it in opposite orders, each by more than any stated margin, and it's otherwise too close to tell if one is within that margin. Signs are counted likewise. A percentage is null where the mean size is within the margin. Agreement between methods doesn't show that they're right.", "quantities": [{"quantity": "adsorption energy, in eV", "methods_and_checks": ["Plane-wave PAW DFT, with one adsorbate in a periodic slab's cell. A learned potential proposed the poses, r²SCAN+rVV10 relaxed the best, and the other functionals took its lowest structure, which they relaxed again on metals and left as it was elsewhere, so another form may be lower in them. Each value is for the lowest structure found in which the adsorbate stays whole, counted from the clean slab and the free adsorbate, and is negative for binding. A member that reacted in every start, or in effect in its lowest structure, is missing. Reactions weren't searched for and no barrier was calculated, so a member with no remark on a lower product may be only metastable too. Members can also differ in their cell, as each one's coverage shows, and unlike surfaces in their slab's thickness and in how fully they're ended."], "members": [{"member": "H2S", "note": "0.9 per nm²; hydrogen-bonded; counted from a metastable form of the clean slab; its class is unchecked against measurements", "r²SCAN+rVV10": -0.53, "rev-vdW-DF2": -0.49, "RPBE-D3": -0.54, "HSE06-D3": -0.61, "ωB97M-V": -0.45}, {"member": "MeSH", "note": "0.9 per nm²; hydrogen-bonded; counted from a metastable form of the clean slab; its class is unchecked against measurements", "r²SCAN+rVV10": -0.61, "rev-vdW-DF2": -0.58, "RPBE-D3": -0.62, "HSE06-D3": -0.7, "ωB97M-V": -0.58}, {"member": "EtSH", "note": "0.9 per nm²; hydrogen-bonded; counted from a metastable form of the clean slab; its class is unchecked against measurements", "r²SCAN+rVV10": -0.67, "rev-vdW-DF2": -0.62, "RPBE-D3": -0.68, "HSE06-D3": -0.76, "ωB97M-V": -0.65}, {"member": "BuSH", "note": "0.9 per nm²; hydrogen-bonded; counted from a metastable form of the clean slab; its class is unchecked against measurements", "r²SCAN+rVV10": -0.77, "rev-vdW-DF2": -0.71, "RPBE-D3": -0.79, "HSE06-D3": -0.88, "ωB97M-V": -0.77}, {"member": "HexSH", "note": "0.9 per nm²; hydrogen-bonded; counted from a metastable form of the clean slab; its class is unchecked against measurements", "r²SCAN+rVV10": -0.86, "rev-vdW-DF2": -0.81, "RPBE-D3": -0.87, "HSE06-D3": -1.02, "ωB97M-V": -0.9}, {"member": "PhSH", "note": "0.9 per nm²; hydrogen-bonded; counted from a metastable form of the clean slab; its class is unchecked against measurements", "r²SCAN+rVV10": -0.82, "rev-vdW-DF2": -0.75, "RPBE-D3": -0.84, "HSE06-D3": -0.98, "ωB97M-V": -0.81}], "agreement": {"margin": 0.05, "all methods": {"on_each_member's_sign": {"agree": 6, "disagree": 0}, "on_each_pair's_order": {"agree": 12, "disagree": 0, "too_close_to_tell": 3}}, "rev-vdW-DF2 against r²SCAN+rVV10": {"on_each_member's_sign": {"agree": 6, "disagree": 0}, "on_each_pair's_order": {"agree": 12, "disagree": 0, "too_close_to_tell": 3}, "mean_difference": 0.05, "mean_absolute_difference_as_percent_of_the_mean_size": 7.0, "mean_absolute_difference_in_changes_between_members_as_percent_of_their_mean_size": 10.9}, "RPBE-D3 against r²SCAN+rVV10": {"on_each_member's_sign": {"agree": 6, "disagree": 0}, "on_each_pair's_order": {"agree": 13, "disagree": 0, "too_close_to_tell": 2}, "mean_difference": -0.0133, "mean_absolute_difference_as_percent_of_the_mean_size": 1.9, "mean_absolute_difference_in_changes_between_members_as_percent_of_their_mean_size": 3.4}, "HSE06-D3 against r²SCAN+rVV10": {"on_each_member's_sign": {"agree": 6, "disagree": 0}, "on_each_pair's_order": {"agree": 13, "disagree": 0, "too_close_to_tell": 2}, "mean_difference": -0.115, "mean_absolute_difference_as_percent_of_the_mean_size": 16.2, "mean_absolute_difference_in_changes_between_members_as_percent_of_their_mean_size": 26.5}, "ωB97M-V against r²SCAN+rVV10": {"on_each_member's_sign": {"agree": 6, "disagree": 0}, "on_each_pair's_order": {"agree": 13, "disagree": 0, "too_close_to_tell": 2}, "mean_difference": 0.0167, "mean_absolute_difference_as_percent_of_the_mean_size": 4.2, "mean_absolute_difference_in_changes_between_members_as_percent_of_their_mean_size": 29.4}}}]}